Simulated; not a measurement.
{"formula": "Fr2CuNbS4", "space_group": "Fddd", "property": "orbital make-up of the electronic states", "method": {"name": "r²SCAN+rVV10, with Löwdin's projections of the states", "program": "our DFT code", "known_error": "In our tests on 61 crystals, our DFT code and VASP agreed within 0.05 eV on a centre and 1 point on a share nine times in ten, but another choice of orbitals often changes a share by 10 to 60% of itself, and typically moves a centre by 0.1 eV, or by 0.3 for an early metal's d and 0.7 for a metal's p."}, "notes": ["Our DFT code projects the states on free atoms' orbitals, made orthogonal by Löwdin's method, and our own script averages over energy, so counts and shares are approximate.", "A shell's centre is the mean energy of the middle 80% of its filled states, over all its element's atoms, and its marks are the means around their 10% and 90% points. Its count includes its share of the bonds, so a formally empty shell has one too.", "Energies are from the valence-band top, and states are counted down to −12 eV, or −17 for Nb 4d and S 3p. A shell may have gaps between its marks, so its centre is a mean and needn't be a level. Weight in a distant band can pull a mark far out, and the centre too.", "The shares of the highest filled and the lowest empty state are means over any states that are degenerate with them. Those within 0.3 eV can differ, since a flatter band nearby can outweigh that state.", "The rest of the states lies in shells that aren't named, such as most elements' outer s, or in no orbital, as between the atoms. Most metals' empty p shells aren't projected on, so their neighbours' counts and shares take in part of that weight.", "The values leave out spin–orbit coupling.", "The remaining notes are on the crystal's structure and ground state.", "Nearly all the compounds of Fr from which the hull is built are copies of like elements' compounds, so a missing competing phase is likelier than usual.", "r²SCAN+rVV10 puts Cu's and Ag's filled d levels too high, so such a compound's gap is typically 0.6 to 1.1 eV too narrow, and can close."], "structure": {"origin_choice": 2, "cell": {"a": 5.599, "b": 14.327, "c": 24.699}, "sites": [["Fr", "16g", 0.125, 0.125, 0.3005], ["Cu", "8a", 0.125, 0.125, 0.125], ["Nb", "8b", 0.125, 0.125, 0.625], ["S", "32h", 0.121, 0.2829, 0.8236]], "relaxed_in": "r²SCAN+rVV10", "starting_structure": "a guess, made by putting other elements into another crystal's structure, with its cell estimated from like compounds, by learned potentials and a fit to DFT's volumes"}, "values": {"filled_shells": {"Cu 3d": {"electrons_per_atom": 9.6, "centre_eV": -1.97, "lower_mark_eV": -3.4, "upper_mark_eV": -0.5}, "Nb 4d": {"electrons_per_atom": 4.0, "centre_eV": null, "lower_mark_eV": null, "upper_mark_eV": -1.4}, "S 3p": {"electrons_per_atom": 4.8, "centre_eV": -2.5, "lower_mark_eV": -4.0, "upper_mark_eV": -0.6}}, "shares_within_0.3_eV_of_the_valence_band_top_percent": {"S 3p": 63, "Cu 3d": 33, "Nb 4d": 2, "the rest": 3}, "shares_within_0.3_eV_of_the_conduction_band_bottom_percent": {"Nb 4d": 59, "S 3p": 24, "Cu 3d": 1, "the rest": 16}, "shares_of_the_highest_filled_state_percent": {"S 3p": 68, "Cu 3d": 29, "Nb 4d": 1, "the rest": 2}, "shares_of_the_lowest_empty_state_percent": {"Nb 4d": 61, "S 3p": 19, "Cu 3d": 1, "the rest": 19}}, "ground_state": {"method": "r²SCAN+rVV10", "program": "our DFT code", "energy_above_hull_meV_per_atom": 0, "magnetic_order": "none"}, "notes_on_the_results": {"notes": ["Part of Nb 4d lies far down, among the s bands, which pull its lower mark down to −8.9 eV, and can pull its centre too, which comes out at −3.22 eV, so neither is given as a value."]}, "run_times": {"this_property": ["Our DFT code, r²SCAN+rVV10 single point with density of states (16 atoms, 5×5×5 k-mesh, 11×11×11 k-mesh for the density of states): 3.2 min on 16 vCPUs (Intel Xeon)."]}}